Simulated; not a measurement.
{"formula": "KYP2S6", "space_group": "P-1", "property": "effective masses", "method": {"name": "r²SCAN without spin–orbit coupling or phonons, as the bare bands' conductivity masses, averaged over each edge's carriers at 300 K", "program": "The DFT code and BoltzTraP2 26.3.1", "known_error": "In our tests against HSE06 with spin–orbit coupling, r²SCAN's mean masses were 8% off for the electrons of 12 semiconductors and 13% off for the holes of nine, which were mostly too light."}, "notes": ["A carrier's mass is the harmonic mean over directions.", "The distance to the next band is the least at one k-point, among the states within 0.1 eV of the edge.", "Coordinates of k are in the reciprocal axes of the conventional cell.", "The remaining notes are on the crystal's structure and ground state.", "The gap in r²SCAN is typically 20 to 30% too narrow, by our tests."], "caution": "Some of these results are doubtful; see the notes after them.", "structure": {"cell": {"a": 7.116, "b": 7.31, "c": 9.282, "alpha": 86.38, "beta": 88.01, "gamma": 89.61}, "sites": [["K", "2i", 0.0258, 0.097, 0.2457], ["Y", "2i", 0.4684, 0.6184, 0.2412], ["P", "2i", 0.1512, 0.5274, 0.5263], ["P", "2i", 0.4425, 0.8908, 0.9352], ["S", "2i", 0.16, 0.5043, 0.7441], ["S", "2i", 0.2139, 0.7769, 0.4343], ["S", "2i", 0.2131, 0.7916, 0.0491], ["S", "2i", 0.3217, 0.3373, 0.4376], ["S", "2i", 0.3585, 0.3124, 0.0513], ["S", "2i", 0.406, 0.0133, 0.7383]], "relaxed_in": "r²SCAN", "starting_structure": "a guess, made by putting other elements into another crystal's structure, and relaxing or resizing it with learned potentials"}, "values": {"electron_mass_mₑ": 1.4, "electron_masses_by_direction_mₑ": {"at 6° from [01−1]": 0.85, "at 8° from [011]": 1.6, "at 3° from the normal to the bc plane": 3.1}, "electron_density_of_states_mass_mₑ": 1.5, "effective_density_of_conduction_states_at_300_K_per_cm3": 4.6e+19, "conduction_bottom_at": "zone-boundary point k = (0.5, 0, 0.5)", "distance_to_the_next_conduction_band_eV": 0.35, "hole_mass_mₑ": 1.8, "hole_masses_by_direction_mₑ": {"at 11° from [11−1]": 1.1, "at 13° from [111]": 1.7, "at 15° from [1−10]": 5.7}, "hole_density_of_states_mass_mₑ": 2.9, "effective_density_of_valence_states_at_300_K_per_cm3": 1.2e+20, "valence_top_at": "zone-boundary point k = (0, 0.5, 0.5)", "distance_to_the_next_valence_band_eV": 0.13}, "ground_state": {"method": "r²SCAN", "program": "dft", "energy_above_hull_meV_per_atom": 0, "magnetic_order": "none"}, "notes_on_the_results": {"notes": ["HSE06 puts the valence top at zone-boundary point k = (0.5, 0.5, 0), so the holes' masses may differ from these."]}, "run_times": {"this_property": ["r²SCAN single point with band energies, 5 runs (20 atoms, 24 k-points): from 9 s (bands at 56 k-points) to 35 s (bands at 270 k-points) on 16 vCPUs, summing to 1.8 min.", "BoltzTraP2, band interpolation and Boltzmann transport (20 atoms, 7 bands, 590 irreducible k-points): 5 s on 4 vCPUs (Intel Xeon).", "Together these used 28 vCPU-minutes."]}}